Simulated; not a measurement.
{"formula": "CaYF5", "space_group": "C2/c", "property": "infrared spectrum", "method": {"name": "r²SCAN, from the harmonic vibrations at Γ and the Born charges", "program": "dft", "known_error": "In our tests of r²SCAN on 200 measured infrared and Raman lines of 41 crystals, half of the frequencies were within 1.6% and nine in ten within 7%, soft ones worst, but no intensity was compared with a measurement."}, "notes": ["By symmetry, the optical modes are 9Ag + 12Bg, seen in Raman spectra alone; and 8Au + 10Bu, seen in infrared spectra alone.", "Only a few kinds of bond are examined in naming a mode's motion, so it may also stretch others.", "The lines are at their harmonic, transverse frequencies, and a negative one is imaginary. Stability away from Γ wasn't calculated. Intensities are areas, averaged over directions and for a mole of the formula as it's written. A relative one has the largest as 100, and is null where symmetry forbids the line. Brackets give the direction of the field that is absorbed. Only the main shares of the kinetic energy are given.", "The remaining notes are on the crystal's structure and ground state.", "The gap of a halide in r²SCAN is typically 25 to 35% too narrow, by our tests."], "caution": "Some of these results are doubtful; see the notes after them.", "structure": {"cell": {"a": 4.204, "b": 15.231, "c": 5.536, "beta": 94.11}, "sites": [["Ca", "4e", 0, 0.1804, 0.25], ["Y", "4e", 0, 0.4222, 0.25], ["F", "4e", 0, 0.8721, 0.25], ["F", "8f", 0.0019, 0.3054, 0.9957], ["F", "8f", 0.2406, 0.4576, 0.6119]], "relaxed_in": "r²SCAN", "starting_structure": "a guess, made by putting other elements into another crystal's structure, and relaxing or resizing it with learned potentials"}, "values": {"infrared_active_lines": 18, "strongest_line_cm-1": null, "as_calculated_for_the_unstable_structure": {"strongest_line_cm-1": 292, "its_intensity_km_per_mol": 233, "total_intensity_km_per_mol": 2088, "highest_polar_longitudinal_frequency_cm-1": 524, "lines": [{"frequency_cm-1": -61, "symmetry": "Bu (⊥ b)", "relative_intensity": 53, "raman_active": false, "kinetic_energy": "F 58%, Ca 40%"}, {"frequency_cm-1": -4, "symmetry": "Bg", "relative_intensity": null, "raman_active": true, "kinetic_energy": "F 50%, Ca 41%"}, {"frequency_cm-1": 109, "symmetry": "Bg", "relative_intensity": null, "raman_active": true, "kinetic_energy": "Y 70%, F 22%"}, {"frequency_cm-1": 115, "symmetry": "Bg", "relative_intensity": null, "raman_active": true, "kinetic_energy": "F 61%, Ca 36%", "motion": "stretches Ca–F"}, {"frequency_cm-1": 119, "symmetry": "Bu (⊥ b)", "relative_intensity": 6, "raman_active": false, "kinetic_energy": "F 73%, Ca 18%", "motion": "stretches Ca–F"}, {"frequency_cm-1": 134, "symmetry": "Bu (⊥ b)", "relative_intensity": 80, "raman_active": false, "kinetic_energy": "F 59%, Ca 41%", "motion": "stretches Ca–F"}, {"frequency_cm-1": 149, "symmetry": "Bg", "relative_intensity": null, "raman_active": true, "kinetic_energy": "F 41%, Ca 34%, Y 25%"}, {"frequency_cm-1": 153, "symmetry": "Bu (⊥ b)", "relative_intensity": 33, "raman_active": false, "kinetic_energy": "F 48%, Ca 44%", "motion": "stretches Ca–F"}, {"frequency_cm-1": 171, "symmetry": "Ag", "relative_intensity": null, "raman_active": true, "kinetic_energy": "Y 46%, Ca 39%, F 15%"}, {"frequency_cm-1": 176, "symmetry": "Au (∥ b)", "relative_intensity": 4, "raman_active": false, "kinetic_energy": "F 86%", "motion": "stretches Ca–F"}, {"frequency_cm-1": 181, "symmetry": "Bg", "relative_intensity": null, "raman_active": true, "kinetic_energy": "Ca 44%, F 36%, Y 20%"}, {"frequency_cm-1": 195, "symmetry": "Au (∥ b)", "relative_intensity": 88, "raman_active": false, "kinetic_energy": "Ca 55%, F 43%", "motion": "stretches Ca–F"}, {"frequency_cm-1": 199, "symmetry": "Ag", "relative_intensity": null, "raman_active": true, "kinetic_energy": "F 75%, Ca 24%"}, {"frequency_cm-1": 203, "symmetry": "Bu (⊥ b)", "relative_intensity": 92, "raman_active": false, "kinetic_energy": "F 54%, Y 44%"}, {"frequency_cm-1": 214, "symmetry": "Bg", "relative_intensity": null, "raman_active": true, "kinetic_energy": "F 91%"}, {"frequency_cm-1": 229, "symmetry": "Au (∥ b)", "relative_intensity": 42, "raman_active": false, "kinetic_energy": "F 93%"}, {"frequency_cm-1": 231, "symmetry": "Ag", "relative_intensity": null, "raman_active": true, "kinetic_energy": "F 53%, Ca 24%, Y 23%"}, {"frequency_cm-1": 253, "symmetry": "Bu (⊥ b)", "relative_intensity": 52, "raman_active": false, "kinetic_energy": "F 82%, Ca 17%", "motion": "stretches Ca–F"}, {"frequency_cm-1": 269, "symmetry": "Bg", "relative_intensity": null, "raman_active": true, "kinetic_energy": "F 58%, Ca 22%, Y 19%", "motion": "stretches Ca–F"}, {"frequency_cm-1": 273, "symmetry": "Au (∥ b)", "relative_intensity": 62, "raman_active": false, "kinetic_energy": "F 65%, Y 33%"}, {"frequency_cm-1": 273, "symmetry": "Ag", "relative_intensity": null, "raman_active": true, "kinetic_energy": "F 99%", "motion": "stretches Ca–F"}, {"frequency_cm-1": 281, "symmetry": "Bg", "relative_intensity": null, "raman_active": true, "kinetic_energy": "F 86%", "motion": "stretches Ca–F"}, {"frequency_cm-1": 283, "symmetry": "Bu (⊥ b)", "relative_intensity": 28, "raman_active": false, "kinetic_energy": "F 84%", "motion": "stretches Y–F"}, {"frequency_cm-1": 292, "symmetry": "Bu (⊥ b)", "relative_intensity": 100, "raman_active": false, "kinetic_energy": "F 73%, Y 27%", "motion": "stretches Y–F"}, {"frequency_cm-1": 303, "symmetry": "Ag", "relative_intensity": null, "raman_active": true, "kinetic_energy": "F 91%"}, {"frequency_cm-1": 323, "symmetry": "Ag", "relative_intensity": null, "raman_active": true, "kinetic_energy": "F 98%", "motion": "stretches Ca–F"}, {"frequency_cm-1": 323, "symmetry": "Au (∥ b)", "relative_intensity": 80, "raman_active": false, "kinetic_energy": "F 93%"}, {"frequency_cm-1": 328, "symmetry": "Bg", "relative_intensity": null, "raman_active": true, "kinetic_energy": "F 92%", "motion": "stretches Y–F"}, {"frequency_cm-1": 346, "symmetry": "Bg", "relative_intensity": null, "raman_active": true, "kinetic_energy": "F 72%, Y 23%", "motion": "stretches Y–F"}, {"frequency_cm-1": 357, "symmetry": "Au (∥ b)", "relative_intensity": 12, "raman_active": false, "kinetic_energy": "F 93%", "motion": "stretches Y–F"}, {"frequency_cm-1": 366, "symmetry": "Bu (⊥ b)", "relative_intensity": 72, "raman_active": false, "kinetic_energy": "F 92%", "motion": "stretches Y–F"}, {"frequency_cm-1": 374, "symmetry": "Bg", "relative_intensity": null, "raman_active": true, "kinetic_energy": "F 97%", "motion": "stretches Y–F"}, {"frequency_cm-1": 384, "symmetry": "Ag", "relative_intensity": null, "raman_active": true, "kinetic_energy": "F 99%", "motion": "stretches Y–F"}, {"frequency_cm-1": 386, "symmetry": "Au (∥ b)", "relative_intensity": 11, "raman_active": false, "kinetic_energy": "F 92%", "motion": "stretches Ca–F and Y–F"}, {"frequency_cm-1": 408, "symmetry": "Ag", "relative_intensity": null, "raman_active": true, "kinetic_energy": "F 86%", "motion": "stretches Y–F"}, {"frequency_cm-1": 418, "symmetry": "Bu (⊥ b)", "relative_intensity": 70, "raman_active": false, "kinetic_energy": "F 92%", "motion": "stretches Y–F"}, {"frequency_cm-1": 425, "symmetry": "Bg", "relative_intensity": null, "raman_active": true, "kinetic_energy": "F 92%", "motion": "stretches Y–F"}, {"frequency_cm-1": 430, "symmetry": "Ag", "relative_intensity": null, "raman_active": true, "kinetic_energy": "F 83%", "motion": "stretches Y–F"}, {"frequency_cm-1": 476, "symmetry": "Au (∥ b)", "relative_intensity": 11, "raman_active": false, "kinetic_energy": "F 93%", "motion": "stretches Y–F"}]}}, "ground_state": {"method": "r²SCAN", "program": "dft", "energy_above_hull_meV_per_atom": 51, "magnetic_order": "none"}, "notes_on_the_results": {"notes": ["The second strongest line, at 203 cm⁻¹, is 92% as strong as the strongest, so a small error could make them change places. No line or strength counts as a value, since the structure is unstable.", "The Born charges, as means over directions and each element's atoms, are 2.47 for Ca, 3.61 for Y and −1.22 for F. A line's dipole needn't follow from the mean Born charges, since their principal values run from −1.90 to −0.76 for F.", "An imaginary frequency means that in r²SCAN the crystal would distort along that vibration. Moving the atoms along the vibration at 61i cm⁻¹ would lower the space group to Cc."]}, "run_times": {"this_property": ["r²SCAN DFPT Γ-point phonons, permittivity and Born charges with their ground state (14 atoms, 48 k-points, further k-points of its own for the field's response): 46 s on 16 vCPUs (Intel Xeon)."]}}